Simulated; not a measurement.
{"formula": "Ta3FeAl2C", "space_group": "Fd-3m", "property": "magnetic ground state among collinear orders", "method": {"name": "r²SCAN", "program": "dft", "known_error": "On metals of V to Ni other than oxides and halides in our tests, it told rightly whether a magnet has a net moment or is an antiferromagnet in 82 of 96, made strong magnets' net moments 14% too large on average, and gave moments to 13 of 22 that have no magnetic order. Its competing phases and elements may have used any of our builds. Put on one zero, their energies agreed within 0.13 meV per atom in nine of ten, but about one magnetic run in fifty ended in another state."}, "notes": ["The moments are spins alone, and a site's is that within a sphere whose radius is about 0.4 of its atom's shortest bond.", "The values with spin–orbit coupling rest on a further run, with no atom moved and the spins started along c. All the others leave it out.", "Plain r²SCAN's moments in the antiferromagnetic metals that we tested were about right where the measured ones are large, but 1 to 2 μB too high where those are about 2 μB or less. Plain r²SCAN also gives moments, small or large, to many metals that have no magnetic order."], "caution": "Some of these results are doubtful; see the notes after them.", "structure": {"origin_choice": 2, "cell": {"a": 11.573}, "sites": [["Ta", "48f", 0.433, 0.125, 0.125], ["Fe", "16c", 0, 0, 0], ["Al", "32e", 0.2073, 0.2073, 0.2073], ["C", "16d", 0.5, 0.5, 0.5]], "relaxed_in": "r²SCAN", "starting_structure": "a guess, made by putting other elements into another crystal's structure, and relaxing or resizing it with learned potentials"}, "values": {"magnetic_order": "antiferromagnetic", "kind_of_order_is_decided_in_this_method": true, "net_moment_μB_per_formula_unit": 0.0, "site_moments_μB": {"Fe": [1.84, -1.84]}, "with_spin_orbit": {"sizes_of_spin_moments_μB": {"Fe": 1.84}}, "without_it_on_the_same_k_points": {"sizes_of_spin_moments_μB": {"Fe": 1.84}}, "list_of_orders": [{"order": "parallel spins (1.0 μB on Fe)", "energy_meV_per_magnetic_atom": -2.2}, {"order": "no moments", "energy_meV_per_magnetic_atom": 0}]}, "ground_state": {"method": "r²SCAN", "program": "dft", "energy_above_hull_meV_per_atom": 0}, "notes_on_the_results": {"notes": ["By their coarse meshes of k-points, the list's energies can be several meV off.", "Spins are opposed in 2/3 of the Fe–Fe pairs at 4.09 Å. The spins form alternating (100) layers, 2.9 Å apart.", "This is the lowest state found from seven collinear starts. The list's distances and energies, per Fe, are from rougher runs with fewer k-points, on the structure relaxed from parallel spins. With the two compared states relaxed and with the full k-points, this state lies 105 meV per Fe below parallel spins."]}}